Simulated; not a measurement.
{"series": "Thermal ALD from [RhCl(CO)2]2 and O2 and then H2", "what_changes": "the film or its face", "about": "These values are gathered from the members' own records, and the series may have further members that aren't given here. A pair of members is compared in the methods that have both. The methods disagree on it if two put it in opposite orders, each by more than any stated margin, and it's otherwise too close to tell if one is within that margin. Signs are counted likewise. A percentage is null where the mean size is within the margin. Agreement between methods doesn't show that they're right.", "quantities": [{"quantity": "the lowest temperature at which the film grows, limited or not, in K", "methods_and_checks": ["Our own mean-field simulations of thermal ALD on one face of the film, every 25 °C from 50 to 650 °C, with rate constants from plane-wave DFT: rev-vdW-DF2's structures and vibrations, and each functional's single points. Doses are 10 Pa of the precursor for 2 s and 100 Pa of each co-reactant for 10 s. optB88-vdW is close kin to rev-vdW-DF2, and RPBE has no dispersion, which can give a molecule a false barrier to landing. The model has only the film's own surface and buries free carbon only where a quantity says so, so it can miss the decomposition that ends a real window. It assumes that by-products never return, so that an uphill cycle can run, that a dose of Si or B limits itself, and that just one layer of a compound film can react in a cycle, and mixes freely. It also assumes that H and a co-reactant's own species don't crowd the precursor's, though in DFT's layers they do. Many windows rest on that, so a note gives rev-vdW-DF2's value with shared crowding where it differs. Each cycle has its own list of steps, whose choice can change a carbon-bearing precursor's growth hundreds of times, and decide whether there is any. A full layer can jam, since a step's products need their whole size in it, which can give a false lack of growth. Growth counts as the film's where it's near its composition, the precursor doesn't go on depositing with its residues, and no one foreign solid stays favoured, with over one atom a nm² of its foreign elements on the face, through all the doses (in unlimited growth, the precursor's) of the last cycle, or of most of the last ones where they swing. One usually is after some dose, so a real film may be impure. Growth doesn't count as self-limited where a longer dose of the precursor, or of a co-reactant with Al or Zn, was found to raise the deposit steeply, to several layers. All four functionals put every checked deposition from a halide, a carbonyl or RuO4 too far uphill, by about half of its enthalpy's mean size, so a lack of growth, or etching, may be false even where they agree. This model missed our pass mark against published processes (70% of each outcome right, and temperatures within 50 K, better than guessing their median and 75% in order). So did an earlier version, whose cases guided its changes. It ran at its own doses, on flat faces, and is fitted to no case, but wasn't built blind to any. Growth counted, self-limited or not, at any temperature that the paper tried, unless one foreign solid stayed favoured. The figures are rev-vdW-DF2's. Its new cases are too few for a pass. Of 6 processes that grew the metal, it grew it in 3, but all of those are just old cases with one more dose. In 6 that grew an oxide or a nitride, it grew no metal, but nothing else either. For 7 precursors, its temperatures of decomposition were a mean 219 K from the published ones (42% of the absolute temperature; +162 K with its sign), or 120 K (23%; +40 K) if their carbon can become graphite, against 85 K for guessing their median. Many of the published ones are only upper bounds, and one is disputed. On the old cases, which are no test of the changes, it grew the metal in 19 of the 24 that did (RPBE in 4, and rev-vdW-DF2 in 2 if every adsorbate crowds every other), and wrongly in 3 of the 11 that didn't. It was off by 78 K (16%; +58 K) in 18 lowest reported temperatures of growth, against 47 K for guessing, and by 267 K (50%; +255 K) in 8 of decomposition, or 126 K (24%; +37 K) with graphite, against 86 K. Temperatures outside 50 to 650 °C count as those ends, and without graphite 9 of the 15 precursors didn't decompose below 650 °C. Most of the processes that grew the metal burn the ligands of Ru, Rh or Ir, and none confirms the model's growth from a chloride, or of a silicide or an aluminide. The model also missed our pass mark on published processes for Co, Cu, Ni, Pt, W and four nitrides, with no silicide or aluminide among them. They were listed beforehand, but the model was then changed after runs on closely related cycles, and a few weren't calculated. In rev-vdW-DF2 it grew the metal in 13 of 15 that did (7 if every adsorbate crowds every other, and 4 in RPBE), though two of those were only a Cu precursor's own decomposition. The count stayed at 13 until more of nitrogen's steps were added, which made it 14, but that came after these results had been seen, so the gain is no test. It grew the metal in just 2 of 12 more that had been set aside as poorer tests. It grew a conducting nitride in 2 of 10 that did, and only from 450 °C. Of 28 that gave an oxide, another nitride or nothing, it wrongly grew the conductor in 11 (4 with that crowding), and nothing in 14. With O₂ or O₃ as the only co-reactant, all 12 processes of Co, Cu, Ni and W really gave oxides, but it gave the metal in 7. It was off by a mean 122 K (23% of the absolute temperature; +89 K with its sign) in 11 lowest reported temperatures of growth, most of all on the nitrides, against 79 K for guessing their median. In 11 temperatures of decomposition, many only bounds and none on Cu or Ni, it was off by 264 K (51%; +264 K), or 135 K (26%; +84 K) with graphite, against 66 K. Those figures count as 650 °C the 2 that didn't grow below that, and the 7 that didn't decompose (1 with graphite)."], "members": [{"member": "Rh(100)", "note": "Perhaps lower in rev-vdW-DF2, r²SCAN+rVV10, optB88-vdW and RPBE. The model keeps such atoms on top, for another dose to remove, so a real film may be less pure, or that solid. The precursor's carbon has no sink in the model's main runs, so any that stays shuts the face, and limits the growth by assumption. A lack of deposition by the precursor alone, or a window's upper end, is therefore no sign that it's stable. Only bare C atoms and chains become graphite, so any other fragments can jam the face, and delay that by over 100 K. RhCl3 (which is assumed to be as volatile as RhI3) or RhO2 leaves as fast as its vapour pressure in the model allows at 475 to 575 °C in rev-vdW-DF2; 550 to 650 °C in r²SCAN+rVV10; 525 to 650 °C in optB88-vdW; 350 to 425 °C in RPBE. That rate is an upper bound, and the pressure can be several powers of ten off, so any etching, onset or end of growth there is unsure. Near or below the simulated amounts of O*, DFT's layers rebuild the face or react, so their saturation is unsure, and a real face may go on reacting.", "rev-vdW-DF2": 323.0, "r²SCAN+rVV10": 323.0, "optB88-vdW": 323.0, "RPBE": 323.0}, {"member": "Rh(111)", "note": "Perhaps lower in rev-vdW-DF2. With shared crowding, 373 K. The precursor's carbon has no sink in the model's main runs, so any that stays shuts the face, and limits the growth by assumption. A lack of deposition by the precursor alone, or a window's upper end, is therefore no sign that it's stable. In the other limit, if its carbon can also become graphite with no barrier, which may be too easy, the precursor alone first goes on depositing at 250 °C in rev-vdW-DF2. Only bare C atoms and chains become graphite, so any other fragments can jam the face, and delay that by over 100 K. RhCl3 (which is assumed to be as volatile as RhI3) or RhO2 leaves as fast as its vapour pressure in the model allows at 475 to 650 °C in rev-vdW-DF2; 550 to 650 °C in r²SCAN+rVV10; 525 to 650 °C in optB88-vdW; 350 to 400 °C in RPBE. That rate is an upper bound, and the pressure can be several powers of ten off, so any etching, onset or end of growth there is unsure. At 75 °C in optB88-vdW the face grows under a layer of RhCl3*, whose volatility is assumed and whose size is rough, so that growth may be false.", "rev-vdW-DF2": 323.0, "r²SCAN+rVV10": 373.0, "optB88-vdW": 348.0, "RPBE": 348.0}, {"member": "Rh(211)", "note": "Perhaps lower in rev-vdW-DF2, r²SCAN+rVV10, optB88-vdW and RPBE. In the model all sites are alike, and each fragment and top has the best place that was found, so on this face every site can act as the step's edge, and the terraces have no paths of their own. The precursor's carbon has no sink in the model's main runs, so any that stays shuts the face, and limits the growth by assumption. A lack of deposition by the precursor alone, or a window's upper end, is therefore no sign that it's stable. Only bare C atoms and chains become graphite, so any other fragments can jam the face, and delay that by over 100 K. RhCl3 (which is assumed to be as volatile as RhI3) or RhO2 leaves as fast as its vapour pressure in the model allows at 475 to 575 °C in rev-vdW-DF2; 550 to 650 °C in r²SCAN+rVV10; 525 to 650 °C in optB88-vdW; 75 and 350 to 425 °C in RPBE. That rate is an upper bound, and the pressure can be several powers of ten off, so any etching, onset or end of growth there is unsure.", "rev-vdW-DF2": 323.0, "r²SCAN+rVV10": 323.0, "optB88-vdW": 323.0, "RPBE": 323.0}], "agreement": {"margin": 25.0, "all methods but RPBE": {"on_each_member's_sign": {"agree": 3, "disagree": 0}, "on_each_pair's_order": {"agree": 0, "disagree": 0, "too_close_to_tell": 3}}, "all methods": {"on_each_member's_sign": {"agree": 3, "disagree": 0}, "on_each_pair's_order": {"agree": 0, "disagree": 0, "too_close_to_tell": 3}}, "r²SCAN+rVV10 against rev-vdW-DF2": {"on_each_member's_sign": {"agree": 3, "disagree": 0}, "on_each_pair's_order": {"agree": 0, "disagree": 0, "too_close_to_tell": 3}, "mean_difference": 16.7, "mean_absolute_difference_as_percent_of_the_mean_size": 5.2, "mean_absolute_difference_in_changes_between_members_as_percent_of_their_mean_size": null}, "optB88-vdW against rev-vdW-DF2": {"on_each_member's_sign": {"agree": 3, "disagree": 0}, "on_each_pair's_order": {"agree": 0, "disagree": 0, "too_close_to_tell": 3}, "mean_difference": 8.33, "mean_absolute_difference_as_percent_of_the_mean_size": 2.6, "mean_absolute_difference_in_changes_between_members_as_percent_of_their_mean_size": null}, "RPBE against rev-vdW-DF2": {"on_each_member's_sign": {"agree": 3, "disagree": 0}, "on_each_pair's_order": {"agree": 0, "disagree": 0, "too_close_to_tell": 3}, "mean_difference": 8.33, "mean_absolute_difference_as_percent_of_the_mean_size": 2.6, "mean_absolute_difference_in_changes_between_members_as_percent_of_their_mean_size": null}}}, {"quantity": "the lowest temperature at which the precursor by itself goes on depositing its metal, or a carbide, nitride, oxide or phosphide of it, in K", "methods_and_checks": ["Our own mean-field simulations of thermal ALD on one face of the film, every 25 °C from 50 to 650 °C, with rate constants from plane-wave DFT: rev-vdW-DF2's structures and vibrations, and each functional's single points. Doses are 10 Pa of the precursor for 2 s and 100 Pa of each co-reactant for 10 s. optB88-vdW is close kin to rev-vdW-DF2, and RPBE has no dispersion, which can give a molecule a false barrier to landing. The model has only the film's own surface and buries free carbon only where a quantity says so, so it can miss the decomposition that ends a real window. It assumes that by-products never return, so that an uphill cycle can run, that a dose of Si or B limits itself, and that just one layer of a compound film can react in a cycle, and mixes freely. It also assumes that H and a co-reactant's own species don't crowd the precursor's, though in DFT's layers they do. Many windows rest on that, so a note gives rev-vdW-DF2's value with shared crowding where it differs. Each cycle has its own list of steps, whose choice can change a carbon-bearing precursor's growth hundreds of times, and decide whether there is any. A full layer can jam, since a step's products need their whole size in it, which can give a false lack of growth. Growth counts as the film's where it's near its composition, the precursor doesn't go on depositing with its residues, and no one foreign solid stays favoured, with over one atom a nm² of its foreign elements on the face, through all the doses (in unlimited growth, the precursor's) of the last cycle, or of most of the last ones where they swing. One usually is after some dose, so a real film may be impure. Growth doesn't count as self-limited where a longer dose of the precursor, or of a co-reactant with Al or Zn, was found to raise the deposit steeply, to several layers. All four functionals put every checked deposition from a halide, a carbonyl or RuO4 too far uphill, by about half of its enthalpy's mean size, so a lack of growth, or etching, may be false even where they agree. This model missed our pass mark against published processes (70% of each outcome right, and temperatures within 50 K, better than guessing their median and 75% in order). So did an earlier version, whose cases guided its changes. It ran at its own doses, on flat faces, and is fitted to no case, but wasn't built blind to any. Growth counted, self-limited or not, at any temperature that the paper tried, unless one foreign solid stayed favoured. The figures are rev-vdW-DF2's. Its new cases are too few for a pass. Of 6 processes that grew the metal, it grew it in 3, but all of those are just old cases with one more dose. In 6 that grew an oxide or a nitride, it grew no metal, but nothing else either. For 7 precursors, its temperatures of decomposition were a mean 219 K from the published ones (42% of the absolute temperature; +162 K with its sign), or 120 K (23%; +40 K) if their carbon can become graphite, against 85 K for guessing their median. Many of the published ones are only upper bounds, and one is disputed. On the old cases, which are no test of the changes, it grew the metal in 19 of the 24 that did (RPBE in 4, and rev-vdW-DF2 in 2 if every adsorbate crowds every other), and wrongly in 3 of the 11 that didn't. It was off by 78 K (16%; +58 K) in 18 lowest reported temperatures of growth, against 47 K for guessing, and by 267 K (50%; +255 K) in 8 of decomposition, or 126 K (24%; +37 K) with graphite, against 86 K. Temperatures outside 50 to 650 °C count as those ends, and without graphite 9 of the 15 precursors didn't decompose below 650 °C. Most of the processes that grew the metal burn the ligands of Ru, Rh or Ir, and none confirms the model's growth from a chloride, or of a silicide or an aluminide. The model also missed our pass mark on published processes for Co, Cu, Ni, Pt, W and four nitrides, with no silicide or aluminide among them. They were listed beforehand, but the model was then changed after runs on closely related cycles, and a few weren't calculated. In rev-vdW-DF2 it grew the metal in 13 of 15 that did (7 if every adsorbate crowds every other, and 4 in RPBE), though two of those were only a Cu precursor's own decomposition. The count stayed at 13 until more of nitrogen's steps were added, which made it 14, but that came after these results had been seen, so the gain is no test. It grew the metal in just 2 of 12 more that had been set aside as poorer tests. It grew a conducting nitride in 2 of 10 that did, and only from 450 °C. Of 28 that gave an oxide, another nitride or nothing, it wrongly grew the conductor in 11 (4 with that crowding), and nothing in 14. With O₂ or O₃ as the only co-reactant, all 12 processes of Co, Cu, Ni and W really gave oxides, but it gave the metal in 7. It was off by a mean 122 K (23% of the absolute temperature; +89 K with its sign) in 11 lowest reported temperatures of growth, most of all on the nitrides, against 79 K for guessing their median. In 11 temperatures of decomposition, many only bounds and none on Cu or Ni, it was off by 264 K (51%; +264 K), or 135 K (26%; +84 K) with graphite, against 66 K. Those figures count as 650 °C the 2 that didn't grow below that, and the 7 that didn't decompose (1 with graphite)."], "members": [{"member": "Rh(100)", "note": "The precursor's carbon has no sink in the model's main runs, so any that stays shuts the face, and limits the growth by assumption. A lack of deposition by the precursor alone, or a window's upper end, is therefore no sign that it's stable. Only bare C atoms and chains become graphite, so any other fragments can jam the face, and delay that by over 100 K. RhCl3 (which is assumed to be as volatile as RhI3) leaves as fast as its vapour pressure in the model allows at 475 to 575 °C in rev-vdW-DF2; 550 to 650 °C in r²SCAN+rVV10; 525 to 650 °C in optB88-vdW. That rate is an upper bound, and the pressure can be several powers of ten off, so any etching, onset or end of growth there is unsure. Near or below the simulated amounts of O*, DFT's layers rebuild the face or react, so their saturation is unsure, and a real face may go on reacting.", "rev-vdW-DF2": 473.0, "r²SCAN+rVV10": 548.0, "optB88-vdW": 473.0, "RPBE": 448.0}, {"member": "Rh(111)", "note": "The precursor's carbon has no sink in the model's main runs, so any that stays shuts the face, and limits the growth by assumption. A lack of deposition by the precursor alone, or a window's upper end, is therefore no sign that it's stable. In the other limit, if its carbon can also become graphite with no barrier, which may be too easy, the precursor alone first goes on depositing at 250 °C in rev-vdW-DF2. Only bare C atoms and chains become graphite, so any other fragments can jam the face, and delay that by over 100 K. RhCl3 (which is assumed to be as volatile as RhI3) leaves as fast as its vapour pressure in the model allows at 475 to 650 °C in rev-vdW-DF2; 550 to 650 °C in r²SCAN+rVV10; 525 to 650 °C in optB88-vdW. That rate is an upper bound, and the pressure can be several powers of ten off, so any etching, onset or end of growth there is unsure.", "rev-vdW-DF2": 523.0, "r²SCAN+rVV10": 573.0, "optB88-vdW": 523.0, "RPBE": 423.0}, {"member": "Rh(211)", "note": "In the model all sites are alike, and each fragment and top has the best place that was found, so on this face every site can act as the step's edge, and the terraces have no paths of their own. The precursor's carbon has no sink in the model's main runs, so any that stays shuts the face, and limits the growth by assumption. A lack of deposition by the precursor alone, or a window's upper end, is therefore no sign that it's stable. Only bare C atoms and chains become graphite, so any other fragments can jam the face, and delay that by over 100 K. RhCl3 (which is assumed to be as volatile as RhI3) leaves as fast as its vapour pressure in the model allows at 475 to 575 °C in rev-vdW-DF2; 550 to 650 °C in r²SCAN+rVV10; 525 to 650 °C in optB88-vdW. That rate is an upper bound, and the pressure can be several powers of ten off, so any etching, onset or end of growth there is unsure.", "rev-vdW-DF2": 448.0, "r²SCAN+rVV10": 498.0, "optB88-vdW": 473.0, "RPBE": 423.0}], "agreement": {"margin": 25.0, "all methods but RPBE": {"on_each_member's_sign": {"agree": 3, "disagree": 0}, "on_each_pair's_order": {"agree": 1, "disagree": 0, "too_close_to_tell": 2}}, "all methods": {"on_each_member's_sign": {"agree": 3, "disagree": 0}, "on_each_pair's_order": {"agree": 0, "disagree": 0, "too_close_to_tell": 3}}, "r²SCAN+rVV10 against rev-vdW-DF2": {"on_each_member's_sign": {"agree": 3, "disagree": 0}, "on_each_pair's_order": {"agree": 1, "disagree": 0, "too_close_to_tell": 2}, "mean_difference": 58.3, "mean_absolute_difference_as_percent_of_the_mean_size": 12.1, "mean_absolute_difference_in_changes_between_members_as_percent_of_their_mean_size": 33.3}, "optB88-vdW against rev-vdW-DF2": {"on_each_member's_sign": {"agree": 3, "disagree": 0}, "on_each_pair's_order": {"agree": 2, "disagree": 0, "too_close_to_tell": 1}, "mean_difference": 8.33, "mean_absolute_difference_as_percent_of_the_mean_size": 1.7, "mean_absolute_difference_in_changes_between_members_as_percent_of_their_mean_size": 33.3}, "RPBE against rev-vdW-DF2": {"on_each_member's_sign": {"agree": 3, "disagree": 0}, "on_each_pair's_order": {"agree": 0, "disagree": 0, "too_close_to_tell": 3}, "mean_difference": -50.0, "mean_absolute_difference_as_percent_of_the_mean_size": 10.4, "mean_absolute_difference_in_changes_between_members_as_percent_of_their_mean_size": 100.0}}}, {"quantity": "the lowest temperature at which the precursor by itself goes on depositing if its carbon can also become graphite with no barrier, in K", "methods_and_checks": ["Our own mean-field simulations of thermal ALD on one face of the film, every 25 °C from 50 to 650 °C, with rate constants from plane-wave DFT: rev-vdW-DF2's structures and vibrations, and each functional's single points. Doses are 10 Pa of the precursor for 2 s and 100 Pa of each co-reactant for 10 s. optB88-vdW is close kin to rev-vdW-DF2, and RPBE has no dispersion, which can give a molecule a false barrier to landing. The model has only the film's own surface and buries free carbon only where a quantity says so, so it can miss the decomposition that ends a real window. It assumes that by-products never return, so that an uphill cycle can run, that a dose of Si or B limits itself, and that just one layer of a compound film can react in a cycle, and mixes freely. It also assumes that H and a co-reactant's own species don't crowd the precursor's, though in DFT's layers they do. Many windows rest on that, so a note gives rev-vdW-DF2's value with shared crowding where it differs. Each cycle has its own list of steps, whose choice can change a carbon-bearing precursor's growth hundreds of times, and decide whether there is any. A full layer can jam, since a step's products need their whole size in it, which can give a false lack of growth. Growth counts as the film's where it's near its composition, the precursor doesn't go on depositing with its residues, and no one foreign solid stays favoured, with over one atom a nm² of its foreign elements on the face, through all the doses (in unlimited growth, the precursor's) of the last cycle, or of most of the last ones where they swing. One usually is after some dose, so a real film may be impure. Growth doesn't count as self-limited where a longer dose of the precursor, or of a co-reactant with Al or Zn, was found to raise the deposit steeply, to several layers. All four functionals put every checked deposition from a halide, a carbonyl or RuO4 too far uphill, by about half of its enthalpy's mean size, so a lack of growth, or etching, may be false even where they agree. This model missed our pass mark against published processes (70% of each outcome right, and temperatures within 50 K, better than guessing their median and 75% in order). So did an earlier version, whose cases guided its changes. It ran at its own doses, on flat faces, and is fitted to no case, but wasn't built blind to any. Growth counted, self-limited or not, at any temperature that the paper tried, unless one foreign solid stayed favoured. The figures are rev-vdW-DF2's. Its new cases are too few for a pass. Of 6 processes that grew the metal, it grew it in 3, but all of those are just old cases with one more dose. In 6 that grew an oxide or a nitride, it grew no metal, but nothing else either. For 7 precursors, its temperatures of decomposition were a mean 219 K from the published ones (42% of the absolute temperature; +162 K with its sign), or 120 K (23%; +40 K) if their carbon can become graphite, against 85 K for guessing their median. Many of the published ones are only upper bounds, and one is disputed. On the old cases, which are no test of the changes, it grew the metal in 19 of the 24 that did (RPBE in 4, and rev-vdW-DF2 in 2 if every adsorbate crowds every other), and wrongly in 3 of the 11 that didn't. It was off by 78 K (16%; +58 K) in 18 lowest reported temperatures of growth, against 47 K for guessing, and by 267 K (50%; +255 K) in 8 of decomposition, or 126 K (24%; +37 K) with graphite, against 86 K. Temperatures outside 50 to 650 °C count as those ends, and without graphite 9 of the 15 precursors didn't decompose below 650 °C. Most of the processes that grew the metal burn the ligands of Ru, Rh or Ir, and none confirms the model's growth from a chloride, or of a silicide or an aluminide. The model also missed our pass mark on published processes for Co, Cu, Ni, Pt, W and four nitrides, with no silicide or aluminide among them. They were listed beforehand, but the model was then changed after runs on closely related cycles, and a few weren't calculated. In rev-vdW-DF2 it grew the metal in 13 of 15 that did (7 if every adsorbate crowds every other, and 4 in RPBE), though two of those were only a Cu precursor's own decomposition. The count stayed at 13 until more of nitrogen's steps were added, which made it 14, but that came after these results had been seen, so the gain is no test. It grew the metal in just 2 of 12 more that had been set aside as poorer tests. It grew a conducting nitride in 2 of 10 that did, and only from 450 °C. Of 28 that gave an oxide, another nitride or nothing, it wrongly grew the conductor in 11 (4 with that crowding), and nothing in 14. With O₂ or O₃ as the only co-reactant, all 12 processes of Co, Cu, Ni and W really gave oxides, but it gave the metal in 7. It was off by a mean 122 K (23% of the absolute temperature; +89 K with its sign) in 11 lowest reported temperatures of growth, most of all on the nitrides, against 79 K for guessing their median. In 11 temperatures of decomposition, many only bounds and none on Cu or Ni, it was off by 264 K (51%; +264 K), or 135 K (26%; +84 K) with graphite, against 66 K. Those figures count as 650 °C the 2 that didn't grow below that, and the 7 that didn't decompose (1 with graphite)."], "members": [{"member": "Rh(100)", "note": "The precursor's carbon has no sink in the model's main runs, so any that stays shuts the face, and limits the growth by assumption. A lack of deposition by the precursor alone, or a window's upper end, is therefore no sign that it's stable. Only bare C atoms and chains become graphite, so any other fragments can jam the face, and delay that by over 100 K. RhCl3 (which is assumed to be as volatile as RhI3) leaves as fast as its vapour pressure in the model allows at 475 to 575 °C in rev-vdW-DF2; 550 to 650 °C in r²SCAN+rVV10; 525 to 650 °C in optB88-vdW. That rate is an upper bound, and the pressure can be several powers of ten off, so any etching, onset or end of growth there is unsure. Near or below the simulated amounts of O*, DFT's layers rebuild the face or react, so their saturation is unsure, and a real face may go on reacting.", "rev-vdW-DF2": 473.0, "r²SCAN+rVV10": 548.0, "optB88-vdW": 473.0, "RPBE": 448.0}, {"member": "Rh(111)", "note": "The precursor's carbon has no sink in the model's main runs, so any that stays shuts the face, and limits the growth by assumption. A lack of deposition by the precursor alone, or a window's upper end, is therefore no sign that it's stable. In the other limit, if its carbon can also become graphite with no barrier, which may be too easy, the precursor alone first goes on depositing at 250 °C in rev-vdW-DF2. Only bare C atoms and chains become graphite, so any other fragments can jam the face, and delay that by over 100 K. RhCl3 (which is assumed to be as volatile as RhI3) leaves as fast as its vapour pressure in the model allows at 475 to 650 °C in rev-vdW-DF2; 550 to 650 °C in r²SCAN+rVV10; 525 to 650 °C in optB88-vdW. That rate is an upper bound, and the pressure can be several powers of ten off, so any etching, onset or end of growth there is unsure.", "rev-vdW-DF2": 523.0, "r²SCAN+rVV10": 573.0, "optB88-vdW": 523.0, "RPBE": 423.0}, {"member": "Rh(211)", "note": "In the model all sites are alike, and each fragment and top has the best place that was found, so on this face every site can act as the step's edge, and the terraces have no paths of their own. The precursor's carbon has no sink in the model's main runs, so any that stays shuts the face, and limits the growth by assumption. A lack of deposition by the precursor alone, or a window's upper end, is therefore no sign that it's stable. Only bare C atoms and chains become graphite, so any other fragments can jam the face, and delay that by over 100 K. RhCl3 (which is assumed to be as volatile as RhI3) leaves as fast as its vapour pressure in the model allows at 475 to 575 °C in rev-vdW-DF2; 550 to 650 °C in r²SCAN+rVV10; 525 to 650 °C in optB88-vdW. That rate is an upper bound, and the pressure can be several powers of ten off, so any etching, onset or end of growth there is unsure.", "rev-vdW-DF2": 448.0, "r²SCAN+rVV10": 498.0, "optB88-vdW": 473.0, "RPBE": 423.0}], "agreement": {"margin": 25.0, "all methods but RPBE": {"on_each_member's_sign": {"agree": 3, "disagree": 0}, "on_each_pair's_order": {"agree": 1, "disagree": 0, "too_close_to_tell": 2}}, "all methods": {"on_each_member's_sign": {"agree": 3, "disagree": 0}, "on_each_pair's_order": {"agree": 0, "disagree": 0, "too_close_to_tell": 3}}, "r²SCAN+rVV10 against rev-vdW-DF2": {"on_each_member's_sign": {"agree": 3, "disagree": 0}, "on_each_pair's_order": {"agree": 1, "disagree": 0, "too_close_to_tell": 2}, "mean_difference": 58.3, "mean_absolute_difference_as_percent_of_the_mean_size": 12.1, "mean_absolute_difference_in_changes_between_members_as_percent_of_their_mean_size": 33.3}, "optB88-vdW against rev-vdW-DF2": {"on_each_member's_sign": {"agree": 3, "disagree": 0}, "on_each_pair's_order": {"agree": 2, "disagree": 0, "too_close_to_tell": 1}, "mean_difference": 8.33, "mean_absolute_difference_as_percent_of_the_mean_size": 1.7, "mean_absolute_difference_in_changes_between_members_as_percent_of_their_mean_size": 33.3}, "RPBE against rev-vdW-DF2": {"on_each_member's_sign": {"agree": 3, "disagree": 0}, "on_each_pair's_order": {"agree": 0, "disagree": 0, "too_close_to_tell": 3}, "mean_difference": -50.0, "mean_absolute_difference_as_percent_of_the_mean_size": 10.4, "mean_absolute_difference_in_changes_between_members_as_percent_of_their_mean_size": 100.0}}}, {"quantity": "the width of the film's window of self-limited growth up to 400 °C, in K (25 for each temperature in it)", "methods_and_checks": ["Our own mean-field simulations of thermal ALD on one face of the film, every 25 °C from 50 to 650 °C, with rate constants from plane-wave DFT: rev-vdW-DF2's structures and vibrations, and each functional's single points. Doses are 10 Pa of the precursor for 2 s and 100 Pa of each co-reactant for 10 s. optB88-vdW is close kin to rev-vdW-DF2, and RPBE has no dispersion, which can give a molecule a false barrier to landing. The model has only the film's own surface and buries free carbon only where a quantity says so, so it can miss the decomposition that ends a real window. It assumes that by-products never return, so that an uphill cycle can run, that a dose of Si or B limits itself, and that just one layer of a compound film can react in a cycle, and mixes freely. It also assumes that H and a co-reactant's own species don't crowd the precursor's, though in DFT's layers they do. Many windows rest on that, so a note gives rev-vdW-DF2's value with shared crowding where it differs. Each cycle has its own list of steps, whose choice can change a carbon-bearing precursor's growth hundreds of times, and decide whether there is any. A full layer can jam, since a step's products need their whole size in it, which can give a false lack of growth. Growth counts as the film's where it's near its composition, the precursor doesn't go on depositing with its residues, and no one foreign solid stays favoured, with over one atom a nm² of its foreign elements on the face, through all the doses (in unlimited growth, the precursor's) of the last cycle, or of most of the last ones where they swing. One usually is after some dose, so a real film may be impure. Growth doesn't count as self-limited where a longer dose of the precursor, or of a co-reactant with Al or Zn, was found to raise the deposit steeply, to several layers. All four functionals put every checked deposition from a halide, a carbonyl or RuO4 too far uphill, by about half of its enthalpy's mean size, so a lack of growth, or etching, may be false even where they agree. This model missed our pass mark against published processes (70% of each outcome right, and temperatures within 50 K, better than guessing their median and 75% in order). So did an earlier version, whose cases guided its changes. It ran at its own doses, on flat faces, and is fitted to no case, but wasn't built blind to any. Growth counted, self-limited or not, at any temperature that the paper tried, unless one foreign solid stayed favoured. The figures are rev-vdW-DF2's. Its new cases are too few for a pass. Of 6 processes that grew the metal, it grew it in 3, but all of those are just old cases with one more dose. In 6 that grew an oxide or a nitride, it grew no metal, but nothing else either. For 7 precursors, its temperatures of decomposition were a mean 219 K from the published ones (42% of the absolute temperature; +162 K with its sign), or 120 K (23%; +40 K) if their carbon can become graphite, against 85 K for guessing their median. Many of the published ones are only upper bounds, and one is disputed. On the old cases, which are no test of the changes, it grew the metal in 19 of the 24 that did (RPBE in 4, and rev-vdW-DF2 in 2 if every adsorbate crowds every other), and wrongly in 3 of the 11 that didn't. It was off by 78 K (16%; +58 K) in 18 lowest reported temperatures of growth, against 47 K for guessing, and by 267 K (50%; +255 K) in 8 of decomposition, or 126 K (24%; +37 K) with graphite, against 86 K. Temperatures outside 50 to 650 °C count as those ends, and without graphite 9 of the 15 precursors didn't decompose below 650 °C. Most of the processes that grew the metal burn the ligands of Ru, Rh or Ir, and none confirms the model's growth from a chloride, or of a silicide or an aluminide. The model also missed our pass mark on published processes for Co, Cu, Ni, Pt, W and four nitrides, with no silicide or aluminide among them. They were listed beforehand, but the model was then changed after runs on closely related cycles, and a few weren't calculated. In rev-vdW-DF2 it grew the metal in 13 of 15 that did (7 if every adsorbate crowds every other, and 4 in RPBE), though two of those were only a Cu precursor's own decomposition. The count stayed at 13 until more of nitrogen's steps were added, which made it 14, but that came after these results had been seen, so the gain is no test. It grew the metal in just 2 of 12 more that had been set aside as poorer tests. It grew a conducting nitride in 2 of 10 that did, and only from 450 °C. Of 28 that gave an oxide, another nitride or nothing, it wrongly grew the conductor in 11 (4 with that crowding), and nothing in 14. With O₂ or O₃ as the only co-reactant, all 12 processes of Co, Cu, Ni and W really gave oxides, but it gave the metal in 7. It was off by a mean 122 K (23% of the absolute temperature; +89 K with its sign) in 11 lowest reported temperatures of growth, most of all on the nitrides, against 79 K for guessing their median. In 11 temperatures of decomposition, many only bounds and none on Cu or Ni, it was off by 264 K (51%; +264 K), or 135 K (26%; +84 K) with graphite, against 66 K. Those figures count as 650 °C the 2 that didn't grow below that, and the 7 that didn't decompose (1 with graphite)."], "members": [{"member": "Rh(100)", "note": "The model keeps such atoms on top, for another dose to remove, so a real film may be less pure, or that solid. The precursor's carbon has no sink in the model's main runs, so any that stays shuts the face, and limits the growth by assumption. A lack of deposition by the precursor alone, or a window's upper end, is therefore no sign that it's stable. Only bare C atoms and chains become graphite, so any other fragments can jam the face, and delay that by over 100 K. RhCl3 (which is assumed to be as volatile as RhI3) or RhO2 leaves as fast as its vapour pressure in the model allows at 475 to 575 °C in rev-vdW-DF2; 550 to 650 °C in r²SCAN+rVV10; 525 to 650 °C in optB88-vdW; 350 to 425 °C in RPBE. That rate is an upper bound, and the pressure can be several powers of ten off, so any etching, onset or end of growth there is unsure. Near or below the simulated amounts of O*, DFT's layers rebuild the face or react, so their saturation is unsure, and a real face may go on reacting."}, {"member": "Rh(111)", "note": "The precursor's carbon has no sink in the model's main runs, so any that stays shuts the face, and limits the growth by assumption. A lack of deposition by the precursor alone, or a window's upper end, is therefore no sign that it's stable. In the other limit, if its carbon can also become graphite with no barrier, which may be too easy, the precursor alone first goes on depositing at 250 °C in rev-vdW-DF2. Only bare C atoms and chains become graphite, so any other fragments can jam the face, and delay that by over 100 K. RhCl3 (which is assumed to be as volatile as RhI3) or RhO2 leaves as fast as its vapour pressure in the model allows at 475 to 650 °C in rev-vdW-DF2; 550 to 650 °C in r²SCAN+rVV10; 525 to 650 °C in optB88-vdW; 350 to 400 °C in RPBE. That rate is an upper bound, and the pressure can be several powers of ten off, so any etching, onset or end of growth there is unsure. At 75 °C in optB88-vdW the face grows under a layer of RhCl3*, whose volatility is assumed and whose size is rough, so that growth may be false.", "rev-vdW-DF2": 250.0}, {"member": "Rh(211)", "note": "In the model all sites are alike, and each fragment and top has the best place that was found, so on this face every site can act as the step's edge, and the terraces have no paths of their own. The precursor's carbon has no sink in the model's main runs, so any that stays shuts the face, and limits the growth by assumption. A lack of deposition by the precursor alone, or a window's upper end, is therefore no sign that it's stable. Only bare C atoms and chains become graphite, so any other fragments can jam the face, and delay that by over 100 K. RhCl3 (which is assumed to be as volatile as RhI3) or RhO2 leaves as fast as its vapour pressure in the model allows at 475 to 575 °C in rev-vdW-DF2; 550 to 650 °C in r²SCAN+rVV10; 525 to 650 °C in optB88-vdW; 75 and 350 to 425 °C in RPBE. That rate is an upper bound, and the pressure can be several powers of ten off, so any etching, onset or end of growth there is unsure."}]}]}